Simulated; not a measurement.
{"formula": "Li2Pb(OH)6", "space_group": "P2_1/c", "property": "orbital make-up of the electronic states", "method": {"name": "r²SCAN, with Löwdin's projections of the states", "program": "our DFT code", "known_error": "In our tests on 61 crystals, our DFT code and VASP agreed within 0.05 eV on a centre and 1 point on a share nine times in ten, but another choice of orbitals often changes a share by 10 to 60% of itself, and typically moves a centre by 0.1 eV, or by 0.3 for an early metal's d and 0.7 for a metal's p."}, "notes": ["Our DFT code projects the states on free atoms' orbitals, made orthogonal by Löwdin's method, and our own script averages over energy, so counts and shares are approximate.", "A shell's centre is the mean energy of the middle 80% of its filled states, over all its element's atoms, and its marks are the means around their 10% and 90% points. Its count includes its share of the bonds, so a formally empty shell has one too.", "What a shell has below the lowest energy that is counted, as in the 2s bands of N, O and F, is left out, so its count can be short.", "Energies are from the valence-band top, and states are counted down to −12 eV, or −17 for Pb 6s. A shell may have gaps between its marks, so its centre is a mean and needn't be a level. Weight in a distant band can pull a mark far out, and the centre too.", "The shares of the highest filled and the lowest empty state are means over any states that are degenerate with them. Those within 0.3 eV can differ, since a flatter band nearby can outweigh that state.", "The rest of the states lies in shells that aren't named, such as most elements' outer s, or in no orbital, as between the atoms. Most metals' empty p shells aren't projected on, so their neighbours' counts and shares take in part of that weight.", "These states are calculated without spin–orbit coupling, which would split Pb 6p.", "The remaining notes are on the crystal's structure and ground state.", "The gap in r²SCAN is typically 20 to 30% too narrow, by our tests."], "structure": {"cell": {"a": 5.28, "b": 5.538, "c": 10.055, "beta": 114.27}, "sites": [["Li", "4e", 0.4425, 0.255, 0.3455], ["Pb", "2a", 0, 0, 0], ["O", "4e", 0.0924, 0.2468, 0.3621], ["O", "4e", 0.2522, 0.7257, 0.9523], ["O", "4e", 0.4047, 0.0831, 0.1721], ["H", "4e", 0.0568, 0.7509, 0.7355], ["H", "4e", 0.1676, 0.5647, 0.9297], ["H", "4e", 0.4948, 0.6758, 0.3741]], "relaxed_in": "r²SCAN", "starting_structure": "a guess, made by putting other elements into another crystal's structure, and relaxing or resizing it with learned potentials"}, "values": {"filled_shells": {"Pb 6s": {"electrons_per_atom": 0.9, "centre_eV": -6.84, "lower_mark_eV": -7.1, "upper_mark_eV": -3.9}, "Pb 6p": {"electrons_per_atom": 1.0, "centre_eV": -3.26, "lower_mark_eV": -5.3, "upper_mark_eV": -1.6}, "O 2p": {"electrons_per_atom": 5.0, "centre_eV": -1.91, "lower_mark_eV": -5.2, "upper_mark_eV": -0.2}, "H 1s": {"electrons_per_atom": 0.3, "centre_eV": -4.7, "lower_mark_eV": -5.9, "upper_mark_eV": -3.0}}, "shares_within_0.3_eV_of_the_valence_band_top_percent": {"O 2p": 97, "the rest": 3}, "shares_within_0.3_eV_of_the_conduction_band_bottom_percent": {"O 2p": 37, "Pb 6s": 28, "H 1s": 5, "the rest": 29}, "shares_of_the_highest_filled_state_percent": {"O 2p": 97, "the rest": 3}, "shares_of_the_lowest_empty_state_percent": {"O 2p": 34, "Pb 6s": 26, "H 1s": 6, "the rest": 35}}, "ground_state": {"method": "r²SCAN", "program": "our DFT code", "energy_above_hull_meV_per_atom": 0, "magnetic_order": "none"}, "run_times": {"this_property": ["Our DFT code, r²SCAN single point with density of states (30 atoms, 75 k-points, 660-point k-mesh for the density of states): 16 s on 16 vCPUs (AMD EPYC)."]}}